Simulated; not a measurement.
{"formula": "Fr2AgPS4", "space_group": "P-1", "property": "Bader charges", "method": {"name": "r²SCAN+rVV10, with Bader's analysis of the density", "program": "our DFT code", "known_error": "In our tests on over 100 crystals, our DFT code's and VASP's mean charges of an element differed by 0.01 e in the median, and by about 0.3 e at most, in perchlorates, where our DFT code's match a calculation with all the electrons."}, "notes": ["Sites are numbered by element in the order of the structure's list, and are given only where an element's atoms differ by 0.05 e or more.", "A Bader charge is not an oxidation state: in a salt it's usually smaller, and in an alloy it also counts how the atoms share the space.", "Our own script averages the atoms' charges, and gives any maximum of the density on a bond between two like atoms of a non-metal or metalloid to those atoms.", "The values leave out spin–orbit coupling.", "The remaining notes are on the crystal's structure and ground state.", "Nearly all the compounds of Fr from which the hull is built are copies of like elements' compounds, so a missing competing phase is likelier than usual.", "r²SCAN+rVV10 puts Cu's and Ag's filled d levels too high, so such a compound's gap is typically 0.6 to 1.1 eV too narrow, and can close."], "structure": {"cell": {"a": 6.719, "b": 7.188, "c": 10.982, "alpha": 74.69, "beta": 75.58, "gamma": 71.53}, "sites": [["Fr", "2i", 0.221, 0.2499, 0.0955], ["Fr", "2i", 0.2639, 0.0131, 0.6872], ["Ag", "2i", 0.1454, 0.5728, 0.5815], ["P", "2i", 0.3533, 0.6291, 0.2724], ["S", "2i", 0.2394, 0.739, 0.1054], ["S", "2i", 0.2514, 0.8408, 0.385], ["S", "2i", 0.257, 0.3767, 0.3778], ["S", "2i", 0.3174, 0.4559, 0.7714]], "relaxed_in": "r²SCAN+rVV10", "starting_structure": "a guess, made by putting other elements into another crystal's structure, with its cell estimated from like compounds, by learned potentials and a fit to DFT's volumes"}, "values": {"mean_charges_e": {"Fr": 0.83, "Ag": 0.39, "P": 1.54, "S": -0.9}, "charges_of_unlike_sites_e": {"S1": -0.98, "S2": -0.89, "S3": -0.84, "S4": -0.88}, "mean_basin_volumes_Å3": {"Fr": 41.5, "Ag": 22.1, "P": 10.4, "S": 30.8}}, "ground_state": {"method": "r²SCAN+rVV10", "program": "our DFT code", "energy_above_hull_meV_per_atom": 0, "magnetic_order": "none"}, "run_times": {"this_property": ["Our DFT code, r²SCAN+rVV10 single point with Bader charges (16 atoms, 90 k-points): 32 s on 16 vCPUs (Intel Xeon)."]}}